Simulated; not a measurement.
{"formula": "CaIn2As2O7", "space_group": "R32", "property": "Bader charges", "method": {"name": "r²SCAN, with Bader's analysis of the density", "program": "our DFT code", "known_error": "In our tests on over 100 crystals, our DFT code's and VASP's mean charges of an element differed by 0.01 e in the median, and by about 0.3 e at most, in perchlorates, where our DFT code's match a calculation with all the electrons."}, "notes": ["A Bader charge is not an oxidation state: in a salt it's usually smaller, and in an alloy it also counts how the atoms share the space.", "Our own script averages the atoms' charges, and gives any maximum of the density on a bond between two like atoms of a non-metal or metalloid to those atoms.", "The remaining notes are on the crystal's structure and ground state.", "The gap in r²SCAN is typically 20 to 30% too narrow, by our tests."], "structure": {"cell": {"a": 5.402, "c": 24.955}, "sites": [["Ca", "3a", 0, 0, 0], ["In", "6c", 0, 0, 0.4215], ["As", "6c", 0, 0, 0.2394], ["O", "3b", 0, 0, 0.5], ["O", "18f", -0.0022, 0.2864, 0.2748]], "relaxed_in": "r²SCAN", "starting_structure": "a guess, made by putting other elements into a known structure and scaling its cell"}, "values": {"mean_charges_e": {"Ca": 1.68, "In": 1.9, "As": 1.74, "O": -1.28}, "mean_basin_volumes_Å3": {"Ca": 13.1, "In": 15.0, "As": 20.8, "O": 17.4}}, "ground_state": {"method": "r²SCAN", "program": "our DFT code", "energy_above_hull_meV_per_atom": 154, "magnetic_order": "none"}, "run_times": {"this_property": ["Our DFT code, r²SCAN single point with Bader charges (12 atoms, 196 k-points): 27 s on 4 vCPUs (AMD EPYC)."]}}